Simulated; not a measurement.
{"series": "On the (10-14) face of a dichloride of the CdCl₂ type, a metal atom takes 1 PF₃", "what_changes": "the compound", "about": "These values are gathered from the members' own records, and the series may have further members that aren't given here. A pair of members is compared in the methods that have both. The methods disagree on it if two put it in opposite orders, each by more than any stated margin, and it's otherwise too close to tell if one is within that margin. Signs are counted likewise. A percentage is null where the mean size is within the margin. Agreement between methods doesn't show that they're right.", "quantities": [{"quantity": "the energy to take up the last ligand, in eV", "methods_and_checks": ["A model of a step in thermal atomic layer etching. Materials and reagents are varied systematically, so this pair needn't be a known or workable etch. Each value is the energy of its equation's right side less the left, so a large positive one is a very unfavourable step. What isn't in square brackets is a gas. Each gas is the one written molecule, though some would condense or form dimers, as those of Al and Ga do strongly. Plane-wave PAW DFT, with no zero-point terms. Learned potentials proposed the structures, r²SCAN+rVV10 converged them, and any other method is a single point on those. RPBE has no dispersion term, so can put a state that dispersion binds, as it does a large adsorbed molecule, far too high. This sort of step hasn't been checked against measurements on surfaces. With two or more ligands on the atom, one search alone can miss a far lower form. "], "members": [{"member": "MgCl₂", "note": "[surface] + PF₃ → [Mg with 1 PF₃].", "r²SCAN+rVV10": -0.43, "HSE06-D3(BJ)": -0.44, "rev-vdW-DF2": -0.29, "RPBE": 0.08, "ωB97M-V": -0.37}, {"member": "MnCl₂", "note": "[surface] + PF₃ → [Mn with 1 PF₃].", "r²SCAN+rVV10": -0.47, "HSE06-D3(BJ)": -0.45, "rev-vdW-DF2": -0.32, "RPBE": 0.09, "ωB97M-V": -0.39}, {"member": "NiCl₂", "note": "[surface] + PF₃ → [Ni with 1 PF₃].", "r²SCAN+rVV10": -0.83, "HSE06-D3(BJ)": -0.65, "rev-vdW-DF2": -0.69, "RPBE": -0.14, "ωB97M-V": -0.57}], "agreement": {"margin": 0.03, "all methods but RPBE": {"on_each_member's_sign": {"agree": 3, "disagree": 0}, "on_each_pair's_order": {"agree": 2, "disagree": 0, "too_close_to_tell": 1}}, "all methods": {"on_each_member's_sign": {"agree": 1, "disagree": 2}, "on_each_pair's_order": {"agree": 2, "disagree": 0, "too_close_to_tell": 1}}, "HSE06-D3(BJ) against r²SCAN+rVV10": {"on_each_member's_sign": {"agree": 3, "disagree": 0}, "on_each_pair's_order": {"agree": 2, "disagree": 0, "too_close_to_tell": 1}, "mean_difference": 0.0633, "mean_absolute_difference_as_percent_of_the_mean_size": 12.1, "mean_absolute_difference_in_changes_between_members_as_percent_of_their_mean_size": 47.5}, "rev-vdW-DF2 against r²SCAN+rVV10": {"on_each_member's_sign": {"agree": 3, "disagree": 0}, "on_each_pair's_order": {"agree": 2, "disagree": 0, "too_close_to_tell": 1}, "mean_difference": 0.143, "mean_absolute_difference_as_percent_of_the_mean_size": 24.9, "mean_absolute_difference_in_changes_between_members_as_percent_of_their_mean_size": 2.5}, "ωB97M-V against r²SCAN+rVV10": {"on_each_member's_sign": {"agree": 3, "disagree": 0}, "on_each_pair's_order": {"agree": 2, "disagree": 0, "too_close_to_tell": 1}, "mean_difference": 0.133, "mean_absolute_difference_as_percent_of_the_mean_size": 23.1, "mean_absolute_difference_in_changes_between_members_as_percent_of_their_mean_size": 50.0}, "RPBE against r²SCAN+rVV10": {"on_each_member's_sign": {"agree": 1, "disagree": 2}, "on_each_pair's_order": {"agree": 2, "disagree": 0, "too_close_to_tell": 1}, "mean_difference": 0.587, "mean_absolute_difference_as_percent_of_the_mean_size": 101.7, "mean_absolute_difference_in_changes_between_members_as_percent_of_their_mean_size": 45.0}}}, {"quantity": "the energy for the atom to leave with its ligands, in eV", "methods_and_checks": ["A model of a step in thermal atomic layer etching. Materials and reagents are varied systematically, so this pair needn't be a known or workable etch. Each value is the energy of its equation's right side less the left, so a large positive one is a very unfavourable step. What isn't in square brackets is a gas. Each gas is the one written molecule, though some would condense or form dimers, as those of Al and Ga do strongly. Plane-wave PAW DFT, with no zero-point terms. Learned potentials proposed the structures, r²SCAN+rVV10 converged them, and any other method is a single point on those. RPBE has no dispersion term, so can put a state that dispersion binds, as it does a large adsorbed molecule, far too high. This sort of step hasn't been checked against measurements on surfaces. With two or more ligands on the atom, one search alone can miss a far lower form. "], "members": [{"member": "MgCl₂", "note": "[Mg with 1 PF₃] → [vacancy] + MgCl₂(PF₃).", "r²SCAN+rVV10": 3.44, "HSE06-D3(BJ)": 3.58, "rev-vdW-DF2": 3.13, "RPBE": 1.81, "ωB97M-V": 3.52}, {"member": "MnCl₂", "note": "[Mn with 1 PF₃] → [vacancy] + MnCl₂(PF₃).", "r²SCAN+rVV10": 2.92, "HSE06-D3(BJ)": 3.15, "rev-vdW-DF2": 2.39, "RPBE": 0.93, "ωB97M-V": 3.22}, {"member": "NiCl₂", "note": "[Ni with 1 PF₃] → [vacancy] + NiCl₂(PF₃). In r²SCAN+rVV10 another spin of NiCl₂(PF₃) lies within 0.3 eV, which the other methods didn't calculate and may prefer. rev-vdW-DF2 is less sure here.", "r²SCAN+rVV10": 3.43, "HSE06-D3(BJ)": 3.38, "rev-vdW-DF2": 2.81, "RPBE": 1.15, "ωB97M-V": 3.58}], "agreement": {"margin": 0.03, "all methods but RPBE": {"on_each_member's_sign": {"agree": 3, "disagree": 0}, "on_each_pair's_order": {"agree": 2, "disagree": 1}}, "all methods": {"on_each_member's_sign": {"agree": 3, "disagree": 0}, "on_each_pair's_order": {"agree": 2, "disagree": 1}}, "HSE06-D3(BJ) against r²SCAN+rVV10": {"on_each_member's_sign": {"agree": 3, "disagree": 0}, "on_each_pair's_order": {"agree": 2, "disagree": 0, "too_close_to_tell": 1}, "mean_difference": 0.107, "mean_absolute_difference_as_percent_of_the_mean_size": 4.3, "mean_absolute_difference_in_changes_between_members_as_percent_of_their_mean_size": 53.8}, "rev-vdW-DF2 against r²SCAN+rVV10": {"on_each_member's_sign": {"agree": 3, "disagree": 0}, "on_each_pair's_order": {"agree": 2, "disagree": 0, "too_close_to_tell": 1}, "mean_difference": -0.487, "mean_absolute_difference_as_percent_of_the_mean_size": 14.9, "mean_absolute_difference_in_changes_between_members_as_percent_of_their_mean_size": 59.6}, "ωB97M-V against r²SCAN+rVV10": {"on_each_member's_sign": {"agree": 3, "disagree": 0}, "on_each_pair's_order": {"agree": 2, "disagree": 0, "too_close_to_tell": 1}, "mean_difference": 0.177, "mean_absolute_difference_as_percent_of_the_mean_size": 5.4, "mean_absolute_difference_in_changes_between_members_as_percent_of_their_mean_size": 42.3}, "RPBE against r²SCAN+rVV10": {"on_each_member's_sign": {"agree": 3, "disagree": 0}, "on_each_pair's_order": {"agree": 2, "disagree": 0, "too_close_to_tell": 1}, "mean_difference": -1.97, "mean_absolute_difference_as_percent_of_the_mean_size": 60.3, "mean_absolute_difference_in_changes_between_members_as_percent_of_their_mean_size": 125.0}}}, {"quantity": "the energy of the whole removal from this site, in eV", "methods_and_checks": ["A model of a step in thermal atomic layer etching. Materials and reagents are varied systematically, so this pair needn't be a known or workable etch. Each value is the energy of its equation's right side less the left, so a large positive one is a very unfavourable step. What isn't in square brackets is a gas. Each gas is the one written molecule, though some would condense or form dimers, as those of Al and Ga do strongly. Plane-wave PAW DFT, with no zero-point terms. Learned potentials proposed the structures, r²SCAN+rVV10 converged them, and any other method is a single point on those. RPBE has no dispersion term, so can put a state that dispersion binds, as it does a large adsorbed molecule, far too high. This sort of step hasn't been checked against measurements on surfaces. With two or more ligands on the atom, one search alone can miss a far lower form. "], "members": [{"member": "MgCl₂", "note": "[surface] + PF₃ → [vacancy] + MgCl₂(PF₃).", "r²SCAN+rVV10": 3.01, "HSE06-D3(BJ)": 3.14, "rev-vdW-DF2": 2.84, "RPBE": 1.9, "ωB97M-V": 3.15}, {"member": "MnCl₂", "note": "[surface] + PF₃ → [vacancy] + MnCl₂(PF₃).", "r²SCAN+rVV10": 2.45, "HSE06-D3(BJ)": 2.71, "rev-vdW-DF2": 2.07, "RPBE": 1.02, "ωB97M-V": 2.83}, {"member": "NiCl₂", "note": "[surface] + PF₃ → [vacancy] + NiCl₂(PF₃). In r²SCAN+rVV10 another spin of NiCl₂(PF₃) lies within 0.3 eV, which the other methods didn't calculate and may prefer. rev-vdW-DF2 is less sure here.", "r²SCAN+rVV10": 2.61, "HSE06-D3(BJ)": 2.72, "rev-vdW-DF2": 2.12, "RPBE": 1.01, "ωB97M-V": 3.01}], "agreement": {"margin": 0.03, "all methods but RPBE": {"on_each_member's_sign": {"agree": 3, "disagree": 0}, "on_each_pair's_order": {"agree": 2, "disagree": 0, "too_close_to_tell": 1}}, "all methods": {"on_each_member's_sign": {"agree": 3, "disagree": 0}, "on_each_pair's_order": {"agree": 2, "disagree": 0, "too_close_to_tell": 1}}, "HSE06-D3(BJ) against r²SCAN+rVV10": {"on_each_member's_sign": {"agree": 3, "disagree": 0}, "on_each_pair's_order": {"agree": 2, "disagree": 0, "too_close_to_tell": 1}, "mean_difference": 0.167, "mean_absolute_difference_as_percent_of_the_mean_size": 6.2, "mean_absolute_difference_in_changes_between_members_as_percent_of_their_mean_size": 26.8}, "rev-vdW-DF2 against r²SCAN+rVV10": {"on_each_member's_sign": {"agree": 3, "disagree": 0}, "on_each_pair's_order": {"agree": 3, "disagree": 0}, "mean_difference": -0.347, "mean_absolute_difference_as_percent_of_the_mean_size": 12.9, "mean_absolute_difference_in_changes_between_members_as_percent_of_their_mean_size": 57.1}, "ωB97M-V against r²SCAN+rVV10": {"on_each_member's_sign": {"agree": 3, "disagree": 0}, "on_each_pair's_order": {"agree": 3, "disagree": 0}, "mean_difference": 0.307, "mean_absolute_difference_as_percent_of_the_mean_size": 11.4, "mean_absolute_difference_in_changes_between_members_as_percent_of_their_mean_size": 46.4}, "RPBE against r²SCAN+rVV10": {"on_each_member's_sign": {"agree": 3, "disagree": 0}, "on_each_pair's_order": {"agree": 2, "disagree": 0, "too_close_to_tell": 1}, "mean_difference": -1.38, "mean_absolute_difference_as_percent_of_the_mean_size": 51.3, "mean_absolute_difference_in_changes_between_members_as_percent_of_their_mean_size": 87.5}}}, {"quantity": "the energy of the whole removal from the bulk crystal, in eV", "methods_and_checks": ["A model of a step in thermal atomic layer etching. Materials and reagents are varied systematically, so this pair needn't be a known or workable etch. Each value is the energy of its equation's right side less the left, so a large positive one is a very unfavourable step. What isn't in square brackets is a gas. Each gas is the one written molecule, though some would condense or form dimers, as those of Al and Ga do strongly. Plane-wave PAW DFT, with no zero-point terms. Learned potentials proposed the structures, r²SCAN+rVV10 converged them, and any other method is a single point on those. RPBE has no dispersion term, so can put a state that dispersion binds, as it does a large adsorbed molecule, far too high. This sort of step hasn't been checked against measurements on surfaces. With two or more ligands on the atom, one search alone can miss a far lower form. "], "members": [{"member": "MgCl₂", "note": "[Mg's share of the crystal] + PF₃ → MgCl₂(PF₃).", "r²SCAN+rVV10": 2.33, "HSE06-D3(BJ)": 2.44, "rev-vdW-DF2": 2.19, "RPBE": 1.44, "ωB97M-V": 2.46}, {"member": "MnCl₂", "note": "[Mn's share of the crystal] + PF₃ → MnCl₂(PF₃).", "r²SCAN+rVV10": 1.93, "HSE06-D3(BJ)": 2.1, "rev-vdW-DF2": 1.66, "RPBE": 0.81, "ωB97M-V": 2.21}, {"member": "NiCl₂", "note": "[Ni's share of the crystal] + PF₃ → NiCl₂(PF₃). In r²SCAN+rVV10 another spin of NiCl₂(PF₃) lies within 0.3 eV, which the other methods didn't calculate and may prefer. rev-vdW-DF2 is less sure here.", "r²SCAN+rVV10": 1.8, "HSE06-D3(BJ)": 1.98, "rev-vdW-DF2": 1.4, "RPBE": 0.51, "ωB97M-V": 2.17}], "agreement": {"margin": 0.03, "all methods but RPBE": {"on_each_member's_sign": {"agree": 3, "disagree": 0}, "on_each_pair's_order": {"agree": 3, "disagree": 0}}, "all methods": {"on_each_member's_sign": {"agree": 3, "disagree": 0}, "on_each_pair's_order": {"agree": 3, "disagree": 0}}, "HSE06-D3(BJ) against r²SCAN+rVV10": {"on_each_member's_sign": {"agree": 3, "disagree": 0}, "on_each_pair's_order": {"agree": 3, "disagree": 0}, "mean_difference": 0.153, "mean_absolute_difference_as_percent_of_the_mean_size": 7.6, "mean_absolute_difference_in_changes_between_members_as_percent_of_their_mean_size": 13.2}, "rev-vdW-DF2 against r²SCAN+rVV10": {"on_each_member's_sign": {"agree": 3, "disagree": 0}, "on_each_pair's_order": {"agree": 3, "disagree": 0}, "mean_difference": -0.27, "mean_absolute_difference_as_percent_of_the_mean_size": 13.4, "mean_absolute_difference_in_changes_between_members_as_percent_of_their_mean_size": 49.1}, "ωB97M-V against r²SCAN+rVV10": {"on_each_member's_sign": {"agree": 3, "disagree": 0}, "on_each_pair's_order": {"agree": 3, "disagree": 0}, "mean_difference": 0.26, "mean_absolute_difference_as_percent_of_the_mean_size": 12.9, "mean_absolute_difference_in_changes_between_members_as_percent_of_their_mean_size": 45.3}, "RPBE against r²SCAN+rVV10": {"on_each_member's_sign": {"agree": 3, "disagree": 0}, "on_each_pair's_order": {"agree": 3, "disagree": 0}, "mean_difference": -1.1, "mean_absolute_difference_as_percent_of_the_mean_size": 54.5, "mean_absolute_difference_in_changes_between_members_as_percent_of_their_mean_size": 75.5}}}]}